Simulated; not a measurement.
{"formula": "Hf2TiRh9", "space_group": "P4/mmm", "property": "Bader charges", "method": {"name": "r²SCAN, with Bader's analysis of the density", "program": "our DFT code", "known_error": "In our tests on over 100 crystals, our DFT code's and VASP's mean charges of an element differed by 0.01 e in the median, and by about 0.3 e at most, in perchlorates, where our DFT code's match a calculation with all the electrons."}, "notes": ["Sites are numbered by element in the order of the structure's list, and are given only where an element's atoms differ by 0.05 e or more.", "A Bader charge is not an oxidation state: in a salt it's usually smaller, and in an alloy it also counts how the atoms share the space.", "Our own script averages the atoms' charges, and gives any maximum of the density on a bond between two like atoms of a non-metal or metalloid to those atoms.", "Electrons between the atoms, as in an electride, count as an atom's unless the density has a maximum there.", "The values leave out spin–orbit coupling."], "values": {"mean_charges_e": {"Hf": 1.79, "Ti": 1.56, "Rh": -0.57}, "charges_of_unlike_sites_e": {"Rh1": -0.47, "Rh2": -0.59, "Rh3": -0.62, "Rh4": -0.56}, "mean_basin_volumes_Å3": {"Hf": 11.6, "Ti": 8.9, "Rh": 16.0}}, "structure": {"cell": {"a": 3.886, "c": 11.646}, "sites": [["Hf", "2g", 0, 0, 0.3315], ["Ti", "1a", 0, 0, 0], ["Rh", "1c", 0.5, 0.5, 0], ["Rh", "2e", 0, 0.5, 0.5], ["Rh", "2h", 0.5, 0.5, 0.3305], ["Rh", "4i", 0, 0.5, 0.1597]], "relaxed_in": "r²SCAN", "starting_structure": "a guess, made by putting other elements into another crystal's structure, and relaxing or resizing it with learned potentials"}, "ground_state": {"method": "r²SCAN", "program": "our DFT code", "energy_above_hull_meV_per_atom": 2, "magnetic_order": "none"}, "run_times": {"this_property": ["Our DFT code, r²SCAN single point with Bader charges (12 atoms, 486 k-points): 66 s on 4 vCPUs (Intel Xeon)."]}}